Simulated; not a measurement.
{"reaction": "HfCpCl3 + cyclo[OSiH2OSiH2OSiH2OSiH2] → Hf(OSiH2OSiH2OSiH2OSiH2Cl)CpCl2", "site": "cyclo[OSiH2OSiH2OSiH2OSiH2] stands for a siloxane ring of four Si. The surface is silica.", "what": "Exchange, which opens the ring. It breaks Hf–Cl and Si–O, and makes Hf–O and Si–Cl.", "abbreviations": {"Cp": "cyclopentadienyl, C5H5"}, "about": "In area-selective deposition, unwanted growth often starts at a few sites or flaws of the surface that should stay bare. This is one first reaction at such a site, of a precursor, a fragment of one, an inhibitor, a co-reactant or a by-product. The second reactant is a small molecule that stands for one site of a surface, and its other groups only cap the bonds that would go on into the solid. It's free in the gas, so it lacks the solid's stiffness, crowding and neighbouring sites, and a cap that bends round and binds can set a value or a trend. Each molecule is taken as a monomer, though some dimerise, as many of Al's do. The entropies and rates are those of two free molecules, so they don't give a chance of sticking to a surface. The reaction was listed by rule, so the same pair may react faster in another way, and its molecules may never have been made. A complex may be held by a cap, and needn't be the lowest. Formulas show which atoms were joined at the start, and no multiple bonds.", "method": {"program": "PySCF 2.15.1, in Gaussian basis sets with density fitting. Elements beyond Kr have scalar-relativistic core potentials, and lighter ones no relativity.", "search": "The learned potential OrbMol-v2 searched each molecule's shapes, conformers and spins. It sought the path from random guesses with the bonds half made, and by drawing the free molecules together, and followed each saddle down on both sides. Isomers of one complex are taken to interconvert freely.", "structures": "The lowest few forms of each molecule and the lowest path's saddles were relaxed in ωB97X-D3(BJ), in def2-TZVP with def2-SVP on C and H. So were that path's intermediates, and the reactants' complex and the deepest one where the potential binds them by over 34 kJ/mol, in one whole spin. That functional also gave the harmonic vibrations (by finite differences), the dipoles, the Mayer bond orders and the Hirshfeld charges, whose free atoms are spherical, spin-restricted Hartree–Fock ones.", "energies": "Single points on those structures in def2-TZVPD, with no counterpoise correction. ωB97M-V is the main method, and each molecule has the spin that is lowest in it. Open shells are unrestricted, and so is a singlet saddle, pair's complex or molecule with a partly filled d shell, where ωB97X-D3(BJ) finds that lower. Those states were tested for stability only in that functional, from which the others start. The d⁰ molecules of Cr, Ru and Os were tested too, unless a doubt says otherwise, but are taken as open shells only where all four functionals prefer that by 8 kJ/mol or more, since exact exchange favours it. Other singlet molecules are restricted and untested. r²SCAN has no exact exchange, and usually puts barriers too low. Spin–orbit coupling is left out, but for the levels of free O, OH and halogen atoms, which are from separate first-order PBE0 runs in our DFT code.", "thermal_terms": "Ideal gases at 1 bar, of rigid rotors with unscaled harmonic vibrations, each in one conformer. The entropy of modes under about 100 cm⁻¹ is damped by Grimme's formula. All the methods share these terms.", "rates": "Transition-state theory from the free reactants over each saddle, with Eckart's tunnelling. That is in series with their meeting, as hard spheres 5 Å across, and with the products' parting, by detailed balance with such a meeting (or for a single product, with its falling apart at kT/h). They're forward rates, in the limit of high pressure, with any complex in a steady state. An error of 10 kJ/mol changes one eightfold at 300 °C. The shared entropies' error can be tenfold too, and isn't in the spread."}, "known_errors": ["Against measurements on small molecules, ωB97M-V missed three of our five marks. Its reaction enthalpies are off by 7 kJ/mol on average (8%) in 27 cases with no transition metal, which passed, and by 20 (24%) in 14 with one, which missed. Its 16 rates of abstraction are off threefold on average, which passed. Its 12 other rates are off twentyfold, and their changes between like cases by 106%, which missed. The worst are its only two of transition metals: Ti(NMe2)4 with NH3 is ten million times too slow, for no known reason, and Fe(CO)4 with H2, which changes spin, 20,000 times too fast. Its 20 activation energies are off by 7 kJ/mol (42%), which missed. In that order CCSD(T), which lacks that Ti case, is off by 6%, 16%, elevenfold, eightfold and 21%. Four more cases have no calculated rate. Nearly all the rates are of silanes and germanes, and none is of Mo, W, Ru, Rh or Ir, nor of an exchange between centres, a silylation, an addition to an oxo or a transfer of O.", "In 47 random cases with a rate, most of them small, a separate search from other random starts gave one over ten times higher in 1 (2%), by 300,000 times, and over ten times lower in 2.", "DFT refines only the potential's lowest saddle for a stage, unless that fails. ", "No site's model was checked against a measurement on a surface. So a small difference between two sites may be chance."], "molecules": {"HfCpCl3": {"spin": "singlet", "reacting_bonds": ["Hf–Cl 2.35 Å, order 1.10"], "charges_e": ["Hf +0.56"], "dipole_D": 4.32, "symmetry_number": 1}, "cyclo[OSiH2OSiH2OSiH2OSiH2]": {"spin": "singlet", "reacting_bonds": ["Si–O 1.63 Å, order 1.12"], "charges_e": ["Si +0.50"], "dipole_D": 0.0, "symmetry_number": 4}, "Hf(OSiH2OSiH2OSiH2OSiH2Cl)CpCl2": {"spin": "singlet", "reacting_bonds": ["Hf–O 1.94 Å, order 1.01", "Si–Cl 2.06 Å, order 1.10"], "charges_e": ["Hf +0.64", "Si +0.43"], "dipole_D": 3.19, "symmetry_number": 1}}, "the_parted_bond_in_the_product": "Hf–Cl 5.39 Å, order 0.00", "reaction_enthalpy_at_298_K_kJ_mol": {"ωB97M-V": -2.7, "PW6B95-D3(BJ)": -6.2, "PBE0-D3(BJ)": -1.2, "r²SCAN-D4": 4.6, "range": "10.8 kJ/mol, of values near zero", "signs": "differ"}, "of_which_zero_point_kJ_mol": 2.4, "reaction_entropy_at_298_K_J_mol_K": -191.7, "ωB97M-V_reaction_free_energy_at_1_bar_kJ_mol": {"100 °C": 69.8, "200 °C": 90.3, "300 °C": 110.7, "400 °C": 131.1}, "paths": [{"whole_spin": "singlet", "tries": 208, "path": "The lowest found. A lower one may exist.", "stages": [{"saddle_between": "an intermediate with both the old and the new bonds and the product, by descents in DFT", "imaginary_mode_cm-1": "23i", "enthalpy_over_the_free_reactants_at_298_K_kJ_mol": {"ωB97M-V": 51.1, "PW6B95-D3(BJ)": 47.2, "PBE0-D3(BJ)": 52.7, "r²SCAN-D4": 60.5, "range": "13.3 kJ/mol, 25% of their mean size", "signs": "agree"}, "of_which_zero_point_kJ_mol": 5.8, "entropy_at_298_K_J_mol_K": -229.1, "parting": ["Hf–Cl 2.59 Å, order 0.48", "Si–O 1.94 Å, order 0.56"], "forming": ["Hf–O 2.12 Å, order 0.52", "Si–Cl 2.23 Å, order 0.77"], "charge_on_the_first_reactants_atoms_e": 0.18, "structure_Å": "Hf 0.00 0.00 0.00; C 0.99 -2.23 -0.53; H 1.84 -2.58 0.06; C -0.38 -2.45 -0.23; H -0.76 -3.01 0.62; C -1.15 -1.81 -1.22; H -2.24 -1.77 -1.26; C -0.26 -1.18 -2.14; H -0.54 -0.57 -2.99; C 1.07 -1.45 -1.71; H 1.98 -1.08 -2.18; Cl 2.01 0.02 1.64; Cl -2.07 1.15 -0.25; Cl 1.25 1.74 -1.03; O -0.12 0.12 4.36; Si -0.23 1.68 4.85; H -0.79 1.69 6.22; H 1.11 2.32 4.79; O -1.22 2.49 3.83; Si -2.74 2.24 3.30; H -2.96 3.07 2.10; H -3.71 2.57 4.37; O -2.94 0.65 2.95; Si -2.19 -0.70 2.47; H -2.91 -1.29 1.33; H -2.13 -1.67 3.58; O -0.61 -0.42 1.99; Si 0.76 -0.78 3.31; H 2.03 -0.82 4.09; H 0.43 -2.22 3.17"}]}], "rates": {"°C": [100, 200, 300, 400], "log10_rate_constant_cm3_per_molecule_and_s": {"ωB97M-V": [-25.5, -23.7, -22.5, -21.7], "PW6B95-D3(BJ)": [-24.9, -23.3, -22.2, -21.4], "PBE0-D3(BJ)": [-25.7, -23.9, -22.7, -21.8], "r²SCAN-D4": [-26.8, -24.8, -23.4, -22.4], "range": [1.9, 1.5, 1.2, 1.0]}, "ωB97M-V_log10_chance_per_collision": [-15.8, -14.1, -12.9, -12.1], "ωB97M-V_limited_at_300_°C_by": "a saddle", "ωB97M-V_tunnelling_factor_at_the_highest_saddle": [1.0, 1.0, 1.0, 1.0]}, "doubts": ["Some of these results are doubtful; see the notes after them."], "notes_on_the_results": {"doubts": ["In DFT the singlet path stops at an intermediate, and the rest of the way wasn't followed, so a higher saddle may have been missed."]}, "run_times": ["search over shapes, conformers and spins, with the learned potential OrbMol-v2, 2 runs (14 to 16 atoms): 26 to 55 s each on 4 vCPUs (AMD EPYC, Intel Xeon).", "ωB97X-D3(BJ) relaxations and vibrations, and single points in four functionals, in PySCF (14 atoms): 1,043 s on 8 vCPUs (AMD EPYC).", "ωB97X-D3(BJ) relaxations and vibrations, and single points in four functionals, in PySCF (16 atoms): 630 s on 16 vCPUs (AMD EPYC).", "search over shapes, conformers and spins, with the learned potential OrbMol-v2 (30 atoms): 242 s on 16 vCPUs (AMD EPYC).", "ωB97X-D3(BJ) relaxations and vibrations, and single points in four functionals, in PySCF (30 atoms): 11,905 s on 32 vCPUs (Intel Xeon).", "search for a reaction's path, with the learned potential OrbMol-v2, 2 runs (30 atoms): 1,941 to 2,753 s each on 16 vCPUs (AMD EPYC).", "ωB97X-D3(BJ) saddle search and vibrations, and single points in four functionals, in PySCF (30 atoms): 22,685 s on 32 vCPUs (Intel Xeon)."]}